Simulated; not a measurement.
{"film": "amorphous Ga–Zn oxide (Ga:Zn = 1:5)", "defect": "an added N₂ molecule", "series": "N₂ molecules in amorphous Ga–Zn oxide (Ga:Zn = 1:5), from site to site", "method": "Plane-wave PAW DFT in our DFT code, at the one k-point (¼, ¼, ¼) and at the film's own fixed lattice. r²SCAN found the structures, with the middle of a smooth cutoff at 330 eV in the searches and then at 540 eV. HSE06, DD-PBE0 and HISS are single points at those structures, at 510 eV. DD-PBE0 has 1/ε∞ = 0.288 of exact exchange, by the film's calculated ε∞, and HISS is a double range-separated hybrid. An even number of electrons was relaxed without spin, and then tested for a lower magnetic state in r²SCAN, but not in the hybrids. \"HSE06, relaxed\" is no single point, but has each structure converged again in HSE06. At each charge DFT relaxed starting structures about the site. Where a first round of those gave a form of the wanted sort, with an even number of electrons, a learned potential proposed more. The lowest form of that sort was taken, which needn't be the lowest in the cell. Where hops were searched, it then settled, step by step, into any lower minimum that it reaches with its charge kept, either over less than 0.2 eV or, if that minimum is no hop away, by a way no higher than its lowest hop. The film wasn't annealed about it. Only whole, neutral N₂ was searched. The first starts lay within about 3.5 Å of the chosen O, and were followed wherever they relaxed to. No dispersion correction was added, which would lower a molecule's energy in the film. Its turning and rattling are treated as harmonic vibrations, which is crude in a wide void. A hop moves the defect by over 1.5 Å, or changes which anions are bonded to each other. It keeps its charge all the way, and in r²SCAN has a barrier back of at least 0.15 eV. Ways on which the charge leaves for a band weren't aimed at, and don't count. A hop may only cross the void that it's in, and leaving that can take several times as much, so the lowest doesn't show how mobile it is. It starts beside its cell's widest void, so the barriers to leaving that are probably higher than those between narrower places. A hop's barrier is r²SCAN's highest saddle over the start, with no zero-point energy or correction for images. Where it has several, those within 0.1 eV of that one were tested too, and some lower ones, as where its prefactor is large. Its rate adds the waiting time over any of them that lengthens the wait by a quarter or more in some method. An untested one may still be the slowest. A rate is along that one way, and counts no time in any minimum but the start. A hop's end may fall further. A single hop may be undone, so these aren't the activation energies of diffusion. Climbing-image nudged elastic bands (NEBs) ran towards the likeliest neighbouring minima. A saddle was sought at each hump, and any that converged was relaxed down both sides, until saddles, or NEBs with no hump, joined the two ends, or a few rounds had run. The lowest hops found are given, with each sort of end in turn. Rates are from harmonic transition-state theory with quantum modes and no thermal expansion, times Skodje and Truhlar's tunnelling factor for a parabolic barrier. A prefactor is one saddle's rate divided by exp(−barrier/kT), so it includes the zero-point energy, which the barrier leaves out. Every method's rate has r²SCAN's prefactor, in which any other mode within 15 cm⁻¹ of zero counts as 15. The modes are the whole cell's, at the lower cutoff. Structures and charges are r²SCAN's. A way that was still unjoined after a few rounds of NEBs was dropped, unless those put it under every joined hop, in which case more were run. In, Ga and Zn count as bonded to O, F or N within 2.65, 2.35 and 2.5 Å, and to Cl within 0.35 more. Two anions are bonded within 2.1 Å, or 2.3 with Cl. A metal's count of O leaves out an added O₂. Its bond to O is broken or made if it passes that length by 0.15 Å on both sides.", "film's_making": "The film is modelled by 7 cubic, periodic and stoichiometric cells of 150 atoms, with no surface and no hydrogen of their own. A learned potential cooled each from a melt, at 30 K/ps from 1,900 to 700 K, at no pressure. Most compositions were cooled more slowly, but those like this one then tend to crystallise. 1 more of this film's cells was dropped for beginning to crystallise. r²SCAN relaxed the cells to zero pressure, though a cube keeps a shear stress of about 1 GPa, and aged them: it put a vacancy (neutral, and +2) or a proton at each O, or a hydride beside each metal atom, relaxed, undid that and relaxed again, and kept any form that was over 0.04 eV lower with no O–O or metal–metal bond. A wider search can still find lower ones. A sputtered or ALD film isn't made so, and its structure may differ.", "known_errors": "At 14 sites of seven such defects in two compositions, r²SCAN's search was repeated with about twice the starts and paths. Two, of F and Cl in an O's place, found lower starts and hadn't ended. Of the others' 14 lowest barriers, eight stayed within 0.05 eV, and six fell, by 3 to 23%, so a lower hop is often missed. Converged again in cells four times as large, in r²SCAN at the lower cutoff, 13 barriers moved by 0.06 eV (root mean square; 4% of their mean), and one of them by about 20%. Another, which moves 26 atoms, didn't converge there. At the same structures, 94 r²SCAN barriers, none of them O₂'s, differed in VASP by 0.05 eV (root mean square; 4% of their mean), and the oxide ion's by 9%. Against the RPA at the same structures, 131 barriers of F, Cl, N₂ and the oxide ion differed by 8% in r²SCAN, 4% in HSE06, 5% in DD-PBE0 and 14% in HISS (root mean squares, over their mean of 1.3 eV). These defects' prefactors weren't tested, and nor was the harmonic approximation.", "lab_check": "We know of no measured barrier or rate that is surely this defect's, so these values are unchecked.", "cell": {"atoms": "Ga12 Zn60 O78", "side_Å": 12.24, "film's_density_g/cm³": 5.27}, "site": "cell 6, site 84, an O that was chosen beside its cell's widest void", "charges": [{"charge": "0", "start": {"it_is": "an N₂ molecule", "bonds": ["N–N at 1.099 Å"], "its_anions": [{"atom": "N", "its_metals_(and_how_many_O_each_has)": "none", "Bader_charge_e": -0.04}, {"atom": "N", "its_metals_(and_how_many_O_each_has)": "Zn at 2.44 Å (4 O)", "Bader_charge_e": -0.08}]}, "search": "24 relaxations at neighbouring places, 9 NEBs and 6 saddles, some of which may be the same", "hops": [{"hop": "N₂ moves to another place", "its_move_Å": 3.96, "saddles_on_the_way": 2, "film's_change": {"furthest_move": "N by 4.31 Å", "move_over_0.5_Å": "2 N, 3 Zn and 8 O", "bonds_broken": "6 Zn–O", "bonds_made": "6 Zn–O"}, "saddle": {"its_unstable_mode_moves_most": "N", "bonds": ["N–N at 1.100 Å"], "its_anions": [{"atom": "N", "its_metals_(and_how_many_O_each_has)": "Zn at 2.39 Å (4 O)", "Bader_charge_e": -0.05}, {"atom": "N", "its_metals_(and_how_many_O_each_has)": "none", "Bader_charge_e": -0.05}], "atoms_within_3.5_Å_of_the_moving_N_xyz": "N 0.00 0.00 0.00; N 0.57 0.20 0.92; O 0.40 2.23 -0.93; Zn -1.92 -0.97 1.34; Zn -0.98 2.36 0.65; O -2.39 0.92 0.68; Zn 1.68 -1.91 0.79; O -0.27 -1.91 1.95; O 2.71 -0.46 -0.24; Zn 2.13 1.14 -1.38; O -1.90 -2.23 -0.19; Zn -0.38 1.48 -2.56; O 0.66 -2.87 -0.51; O -1.99 0.39 -2.52; O 0.09 2.48 2.29; Zn -0.81 -2.81 -1.84", "imaginary_wavenumber_cm⁻¹": 95}, "end": {"it_is": "an N₂ molecule", "bonds": ["N–N at 1.099 Å"], "its_anions": [{"atom": "N", "its_metals_(and_how_many_O_each_has)": "none", "Bader_charge_e": -0.05}, {"atom": "N", "its_metals_(and_how_many_O_each_has)": "none", "Bader_charge_e": -0.09}]}, "end_over_the_start_eV": {"r²SCAN": 0.67, "HSE06": 0.72, "DD-PBE0": 0.74, "HISS": 0.79, "HSE06, relaxed": 0.72}, "barrier_eV": {"r²SCAN": 1.28, "HSE06": 1.3, "DD-PBE0": 1.31, "HISS": 1.35, "HSE06, relaxed": 1.3}, "barrier's_range_across_methods": {"eV": 0.07, "percent_of_their_mean": 5}, "zero-point_change_eV": -0.02, "rates": {"100 °C": {"prefactor_THz": 30.0, "log10_of_the_rate_per_second": {"r²SCAN": -3.8, "HSE06": -4.1, "DD-PBE0": -4.3, "HISS": -4.7, "HSE06, relaxed": -4.1}, "range_in_decades": 0.9}, "250 °C": {"prefactor_THz": 29.0, "log10_of_the_rate_per_second": {"r²SCAN": 1.1, "HSE06": 0.9, "DD-PBE0": 0.8, "HISS": 0.5, "HSE06, relaxed": 0.9}, "range_in_decades": 0.7}, "400 °C": {"prefactor_THz": 28.0, "log10_of_the_rate_per_second": {"r²SCAN": 3.9, "HSE06": 3.7, "DD-PBE0": 3.6, "HISS": 3.4, "HSE06, relaxed": 3.7}, "range_in_decades": 0.5}}, "notes": ["Much of the cell rearranges on the way, so its barrier and prefactor may depend strongly on the cell's size."]}], "notes": ["While its hops were searched, it settled 0.24 eV under the first search's lowest form, in r²SCAN, and they start from there."]}], "note_on_the_runs": "A run of rough relaxations has up to four, with the time of all and the steps of the longest.", "run_times": ["rough r²SCAN relaxations of a search, in our DFT code, 6 runs (152 atoms): 359 to 910 s each on 4 vCPUs (AMD EPYC, Intel Xeon).", "rough r²SCAN bands, with their saddles and descents, in our DFT code, 9 runs (152 atoms): 138 to 4,299 s each on 4 vCPUs (AMD EPYC, Intel Xeon).", "r²SCAN saddle search and single point, in our DFT code (152 atoms): 337 s on 8 vCPUs (AMD EPYC 9755).", "single points in HSE06, DD-PBE0, HISS, with the search for lower states, in our DFT code, 2 runs (152 atoms): 39 to 61 s each on one H100.", "HSE06 saddle search and single point, in our DFT code (152 atoms): 30 s on one H100.", "r²SCAN relaxation and single point, in our DFT code (152 atoms): 200 s on 8 vCPUs (AMD EPYC 9755).", "HSE06 relaxation and single point, in our DFT code (152 atoms): 23 s on one H100.", "the whole cell's rough r²SCAN force constants, by finite differences, in our DFT code, 2 runs (152 atoms): 167 to 172 s each on one H100."]}